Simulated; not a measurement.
{"formula": "Ti10Sn6Si", "space_group": "P-31m", "property": "orbital make-up of the electronic states", "method": {"name": "r²SCAN, with Löwdin's projections of the states", "program": "our DFT code", "known_error": "In our tests on 61 crystals, our DFT code and VASP agreed within 0.05 eV on a centre and 1 point on a share nine times in ten, but another choice of orbitals often changes a share by 10 to 60% of itself, and typically moves a centre by 0.1 eV, or by 0.3 for an early metal's d and 0.7 for a metal's p."}, "notes": ["Our DFT code projects the states on free atoms' orbitals, made orthogonal by Löwdin's method, and our own script averages over energy, so counts and shares are approximate.", "A shell's centre is the mean energy of the middle 80% of its filled states, over all its element's atoms, and its marks are the means around their 10% and 90% points. Its count includes its share of the bonds, so a formally empty shell has one too.", "Energies are from the Fermi level, and states are counted down to −17 eV. A shell may have gaps between its marks, so its centre is a mean and needn't be a level. Weight in a distant band can pull a mark far out, and the centre too.", "Densities of states are of both spins, and are converged to about 5%, except beside narrow peaks and in dips. Those at the Fermi level are averaged over about 0.1 eV, so beside a steep edge they take in its tail.", "The rest of the states lies in shells that aren't named, such as most elements' outer s, or in no orbital, as between the atoms. Most metals' empty p shells aren't projected on, so their neighbours' counts and shares take in part of that weight.", "These states are calculated without spin–orbit coupling, which would split Sn 5p."], "caution": "The crystal's structure or ground state is in some doubt; see the notes after the results.", "structure": {"cell": {"a": 8.108, "c": 5.52}, "sites": [["Ti", "2c", "1/3", "2/3", 0], ["Ti", "2d", "1/3", "2/3", 0.5], ["Ti", "6k", 0.2542, 0, 0.2577], ["Sn", "6k", 0.391, 0, 0.7518], ["Si", "1a", 0, 0, 0]], "relaxed_in": "r²SCAN", "starting_structure": "a guess, made by putting other elements into another crystal's structure, and relaxing or resizing it with learned potentials"}, "values": {"filled_shells": {"Ti 3d": {"electrons_per_atom": 3.0, "centre_eV": -1.41, "lower_mark_eV": -4.3, "upper_mark_eV": -0.3}, "Sn 5s": {"electrons_per_atom": 1.4, "centre_eV": -7.97, "lower_mark_eV": -9.6, "upper_mark_eV": -4.8}, "Sn 5p": {"electrons_per_atom": 3.1, "centre_eV": -2.91, "lower_mark_eV": -5.6, "upper_mark_eV": -1.2}, "Si 3p": {"electrons_per_atom": 3.1, "centre_eV": -2.84, "lower_mark_eV": -5.4, "upper_mark_eV": -1.1}}, "states_at_the_fermi_level_per_eV_per_atom": 0.67, "mean_states_per_eV_per_atom_in_ranges_from_the_fermi_level": {"−1.5 to 0 eV": 0.89, "−0.3 to 0 eV": 0.78, "0 to 0.3 eV": 0.7, "0 to 1.5 eV": 0.94}, "shares_at_the_fermi_level_percent": {"Ti 3d": 91, "Sn 5p": 4, "Si 3p": 1, "the rest": 5}, "states_at_the_fermi_level_per_eV_per_atom_of_its_element": {"Ti 3d": 1.04, "Sn 5s": 0.003, "Sn 5p": 0.071, "Si 3p": 0.095}}, "ground_state": {"method": "r²SCAN", "program": "our DFT code", "energy_above_hull_meV_per_atom": 0, "magnetic_order": "antiferromagnetic"}, "notes_on_the_results": {"notes": ["Within 1.5 eV of the Fermi level the density of states, per eV and atom and averaged over about 0.1 eV, is highest (1.88) at +1.45 eV. Within 1.5 eV of the Fermi level it is lowest (0.58) at +0.60 eV.", "The remaining notes are on the crystal's structure and ground state.", "Only some starts reach its moments, and DFT often gives such a metal moments that the real one lacks, so this one's may not be real."]}, "run_times": {"this_property": ["Our DFT code, r²SCAN single point with density of states (34 atoms, 100 k-points, 600-point k-mesh for the density of states, spin-polarised): 5.5 min on 16 vCPUs (AMD EPYC)."]}}